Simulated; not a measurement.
{"material": "Pnma Na₂S₅(011) on Pna2₁ ZnGeN₂(010)", "family": "junctions of semiconductors and insulators", "design": {"substrate": "ZnGeN2", "film": "Na2S5", "fit": 1}, "method": "One abrupt interface between two stoichiometric slabs in vacuum, at 0 K, with the film strained to the substrate. Indices are on the axes of each space group's standard setting. Each crystal was relaxed beforehand in r²SCAN+rVV10 in VASP. The learned potential PET-MAD ranked its faces and endings, and with D3 chose the arrangement, and but for magnetic metals and some other magnets set the film's thinning and inner displacements and each slab's far face, which DFT holds as they are. r²SCAN+rVV10 in our DFT code (PAW, 480 eV, dipole correction) relaxed up to 6 Å on each side of the interface, and the same atoms of each slab alone, for up to three pairs of endings. The values are those of the pair with the highest work of separation less the cost of its two cuts, which is the potential's less what the bare slabs gain in DFT. Band edges are those of the unstrained bulk crystals in HSE06, plus any spin–orbit shift from r²SCAN in VASP, lined up by the atoms' potentials in each slab's middle, and followed to the interface along any field there.", "check_against_measurements": {"summary": "The valence offsets were compared with published measurements on 103 pairs, whatever face was measured, and the conduction offsets on 40, many of them derived from measured gaps. They were 0.91 and 0.93 eV off (root mean square). Half of the valence offsets were within 0.38 eV, but 19 missed by over 1 eV, and the worst by 3.9 eV. Sorted afterwards, those with a face that is said to be made neutral by a partly filled plane, or with a warning of a field, did no better than predicting no change, and those with a gap of over 6 eV were about 1.2 eV off. The work and the dipole are unchecked. About a fifth of the library was added after this comparison: most of its magnets, ordered alloys and semimetals, every crystal of over 24 atoms, and those with Pr, Nd or a noble gas.", "properties": {"valence offset": {"bar": "missed, with a mean error in a change of 0.92 eV, against a bar of 0.35 and 1.76 for predicting no change", "least_change_taken_as_resolved": "0.95 eV"}, "conduction offset": {"bar": "missed, with a mean error in a change of 0.70 eV, against a bar of 0.35 and 1.42 for predicting no change", "least_change_taken_as_resolved": "0.95 eV"}}}, "warnings": ["Only those faces of Na₂S₅ that have small cells were tried, so it may have one of lower energy.", "Nothing tests how far the two crystals would react in time, or whether this interface could be grown. Other faces, endings or oxygen contents can give very different values."], "caution": "Some of these results are doubtful; see the notes after them.", "substrate": {"formula": "ZnGeN2", "space_group": "Pna2_1", "lattice_lengths_A": [5.439, 6.42, 5.182], "face": "(010)", "cells_in_the_ending": 1, "outer_planes_before_relaxing": "ZnGeN₂, ZnGeN₂ at 1.7 Å", "on_the_relaxed_bare_face": "each element's outermost atom lies at a depth of 0.0 Å for N, 0.3 Å for Zn and 0.4 Å for Ge", "hse06_gap_eV": 3.26, "r2scan_rvv10_gap_without_spin_orbit_coupling_eV": 2.27, "spin_orbit_coupling_included": true, "bare_ionisation_energy_eV": 6.96, "bare_electron_affinity_eV": 3.7}, "film": {"formula": "Na2S5", "space_group": "Pnma", "lattice_lengths_A": [7.573, 14.385, 5.74], "face": "(011)", "cells_in_the_ending": 1, "outer_planes_before_relaxing": "NaS₄, S₄ at 1.5 Å, Na₂S₂ at 2.5 Å, Na₄ at 2.9 Å (the cut goes through a plane of Na₂S₈, and leaves it partly filled, with NaS₄)", "on_the_relaxed_bare_face": "each element's outermost atom lies at a depth of 0.0 Å for S and 0.7 Å for Na", "note": "The lattice lengths are the unstrained crystal's, and the bare levels the strained film's.", "hse06_gap_eV": 2.78, "r2scan_rvv10_gap_without_spin_orbit_coupling_eV": 1.96, "spin_orbit_coupling_included": false, "bare_ionisation_energy_eV": 5.23, "bare_electron_affinity_eV": 2.45}, "fit": "1 cell of Na₂S₅(011) on 4 of ZnGeN₂(010), with [100] along [101], in 112.7 Å² and 304 atoms; the film is strained by +0.7% and −4.5% in the plane and +1.7% along its normal", "values": {"valence_offset_eV": 0.58, "conduction_offset_eV": 0.09, "work_of_separation_J_per_m2": 0.57, "shortest_distance_across_A": 1.72, "interface_dipole_eV": -1.15, "alignment": "between types I and II, as the two conduction edges are nearly level"}, "standard_errors": {}, "definitions": {"valence_offset_eV": "The film's valence edge less the substrate's.", "conduction_offset_eV": "The film's conduction edge less the substrate's.", "work_of_separation_J_per_m2": "The energy to part the interface into two relaxed slabs, with the film still strained.", "shortest_distance_across_A": "The shortest distance between an atom of the substrate and one of the film.", "interface_dipole_eV": "How far joining raises the film's levels against the substrate's, from where a common vacuum level puts them."}, "search": ["the learned potential PET-MAD, with D3's dispersion, relaxed 32 placings of 2 pairs of endings, and has a work of separation of 0.57 J/m² for this one", "ZnGeN₂ ends, before relaxing and in one cell of its face, in ZnGeN₂, ZnGeN₂ at 1.7 Å", "Na₂S₅ ends, before relaxing and in one cell of its face, in NaS₄, S₄ at 1.5 Å, Na₂S₂ at 2.5 Å, Na₄ at 2.9 Å (the cut goes through a plane of Na₂S₈, and leaves it partly filled, with NaS₄)"], "other_endings": ["in the same DFT with ZnGeN₂ ending in another arrangement of the same planes, which ranks 0.05 J/m² behind: valence offset +0.96 eV, conduction offset +0.48 eV, dipole −0.72 eV and work of separation 0.58 J/m², with a bare ionisation energy of 6.92 eV for ZnGeN₂ and S–N nearest across (its joined cell's furthest atom, of S, moved 1.99 Å; less sure, for a rearranged joined cell and the start of a reaction or of mixing)"], "bonding": "shortest distance across 1.72 Å (S–N, the film's atom first); contacts within 1.17 times their covalent radii and 0.7 Å of both atoms' shortest: S–N 0.9 per nm² at 1.72 Å, S–Ge 1.8 per nm² at 2.28–2.41 Å, Na–N 0.9 per nm² at 2.34 Å, S–Zn 0.9 per nm² at 2.53 Å", "structure": {"cell_A": [[5.182, 5.439, 0.0], [-10.364, 10.878, 0.0], [0.0, 0.0, 56.0]], "symbols": "N Ge Zn N N Zn Ge N N Ge Zn N N Zn Ge N N Ge Zn N N Zn Ge N N Ge Zn N N Zn Ge N N Ge Zn N N Zn Ge N N Ge Zn N N Zn Ge N N Ge Zn N N Zn Ge N N Ge Zn N N Zn Ge N N Ge Zn N N Zn Ge N N Ge Zn N N Zn Ge N N Ge Zn N N Zn Ge N N Ge Zn N N Zn Ge N N Ge Zn N N Zn Ge N N Ge Zn N N Zn Ge N N Ge Zn N N Zn Ge N N Ge Zn N N Zn Ge N N Ge Zn N N Zn Ge N N Ge Zn N N Zn Ge N N Ge Zn N N Zn Ge N N Ge Zn N N Zn Ge N N Ge Zn N N Zn Ge N N Ge Zn N N Zn Ge N N Ge Zn N N Zn Ge N N Ge Zn N N Zn Ge N S S Na S S S S S S S S Na Na Na Na Na Na S S S S S S S S S S Na Na S S S S S S S S S S Na Na Na Na Na Na S S S S S S S S S S Na Na S S S S S S S S S S Na Na Na Na Na Na S S S S S S S S S S Na Na S S S S S S S S S S Na Na Na Na Na Na S S S S S S S S Na S S", "substrate_atoms": 192, "positions_from_the_learned_potential_A": [[-2.02, 7.71, 7.17], [-2.68, 6.15, 7.62], [-5.33, 7.59, 7.48], [-4.43, 5.84, 7.46], [-1.85, 10.5, 8.83], [-2.6, 8.65, 8.87], [0.01, 10.46, 8.93], [-4.63, 8.69, 9.03], [-4.63, 5.97, 10.45], [-0.01, 7.75, 10.55], [-2.59, 5.9, 10.59], [-1.87, 7.81, 10.63], [-4.45, 8.52, 12.05], [-5.18, 10.43, 12.14], [-2.59, 8.58, 12.15], [-2.03, 10.35, 12.25], [-2.03, 7.63, 13.65], [-2.59, 5.86, 13.75], [-5.18, 7.71, 13.76], [-4.45, 5.8, 13.85], [-1.86, 10.52, 15.26], [-2.59, 8.61, 15.35], [-0.0, 10.46, 15.36], [-4.62, 8.69, 15.46], [-4.62, 5.97, 16.86], [-0.0, 7.74, 16.96], [-2.59, 5.89, 16.97], [-1.86, 7.8, 17.06], [-4.45, 8.52, 18.47], [-5.18, 10.43, 18.56], [-2.59, 8.58, 18.57], [-2.03, 10.35, 18.67], [-2.03, 7.63, 20.07], [-2.58, 5.85, 20.17], [-5.18, 7.71, 20.16], [-4.45, 5.82, 20.25], [-1.86, 10.53, 21.68], [-2.6, 8.63, 21.7], [0.0, 10.45, 21.74], [-4.62, 8.71, 21.85], [-4.63, 5.98, 23.25], [0.02, 7.75, 23.34], [-2.6, 5.88, 23.42], [-1.85, 7.75, 23.42], [-4.41, 8.51, 24.84], [-5.16, 10.3, 24.72], [-2.66, 8.84, 24.62], [-2.09, 10.42, 25.1], [-7.2, 7.71, 7.17], [-2.68, 11.59, 7.62], [-5.33, 13.03, 7.48], [-4.43, 11.28, 7.46], [-7.03, 10.5, 8.83], [-7.78, 8.65, 8.87], [-5.17, 10.46, 8.93], [-4.63, 14.13, 9.03], [-4.63, 11.41, 10.45], [-5.19, 7.75, 10.55], [-2.59, 11.34, 10.59], [-7.05, 7.81, 10.63], [-4.45, 13.96, 12.05], [-5.18, 15.86, 12.14], [-7.77, 8.58, 12.15], [-7.21, 10.35, 12.25], [-7.21, 7.63, 13.65], [-2.59, 11.3, 13.75], [-5.18, 13.15, 13.76], [-4.45, 11.24, 13.85], [-7.04, 10.52, 15.26], [-7.77, 8.61, 15.35], [-5.18, 10.46, 15.36], [-4.62, 14.13, 15.46], [-4.62, 11.41, 16.86], [-5.18, 7.74, 16.96], [-2.59, 11.33, 16.97], [-7.04, 7.8, 17.06], [-4.45, 13.96, 18.47], [-5.18, 15.86, 18.56], [-7.77, 8.58, 18.57], [-7.21, 10.35, 18.67], [-7.21, 7.63, 20.07], [-2.59, 11.3, 20.16], [-5.18, 13.17, 20.18], [-4.45, 11.26, 20.24], [-7.04, 10.52, 21.67], [-7.78, 8.63, 21.76], [-5.18, 10.48, 21.73], [-4.62, 14.14, 21.87], [-4.6, 11.45, 23.23], [-5.18, 7.73, 23.34], [-2.58, 11.42, 23.39], [-7.02, 7.85, 23.49], [-4.39, 13.97, 24.89], [-5.23, 15.78, 25.16], [-7.78, 8.65, 24.99], [-7.09, 10.43, 24.99], [-7.2, 13.15, 7.17], [-7.87, 11.59, 7.62], [-0.15, 2.15, 7.48], [-9.61, 11.28, 7.46], [3.33, 5.06, 8.83], [2.58, 3.21, 8.87], [-5.17, 15.9, 8.93], [0.55, 3.25, 9.03], [-9.81, 11.41, 10.45], [-5.19, 13.19, 10.55], [-7.77, 11.34, 10.59], [-7.05, 13.25, 10.63], [0.73, 3.08, 12.05], [0.0, 4.99, 12.14], [2.59, 3.14, 12.15], [3.15, 4.91, 12.25], [-7.21, 13.07, 13.65], [-7.77, 11.3, 13.75], [0.0, 2.27, 13.76], [-9.63, 11.24, 13.85], [3.32, 5.08, 15.26], [2.6, 3.17, 15.35], [-5.18, 15.9, 15.36], [0.56, 3.25, 15.46], [-9.8, 11.41, 16.86], [-5.18, 13.18, 16.96], [-7.77, 11.33, 16.97], [-7.04, 13.24, 17.06], [0.73, 3.08, 18.47], [0.0, 4.99, 18.56], [2.59, 3.14, 18.57], [3.15, 4.91, 18.67], [-7.21, 13.07, 20.07], [-7.79, 11.3, 20.16], [0.0, 2.27, 20.18], [-9.64, 11.24, 20.28], [3.31, 5.09, 21.71], [2.59, 3.18, 21.75], [-5.19, 15.92, 21.82], [0.55, 3.23, 21.89], [-9.81, 11.4, 23.35], [-5.15, 13.22, 23.41], [-7.81, 11.38, 23.32], [-7.02, 13.2, 23.46], [0.74, 3.13, 24.88], [-0.16, 4.87, 24.83], [2.53, 3.32, 24.78], [3.2, 4.89, 25.17], [-2.02, 2.27, 7.17], [2.5, 6.15, 7.62], [-0.15, 7.59, 7.48], [0.75, 5.84, 7.46], [-1.85, 5.06, 8.83], [-2.6, 3.21, 8.87], [0.01, 5.02, 8.93], [0.55, 8.69, 9.03], [0.55, 5.97, 10.45], [-0.01, 2.31, 10.55], [2.59, 5.9, 10.59], [-1.87, 2.37, 10.63], [0.73, 8.52, 12.05], [0.0, 10.43, 12.14], [-2.59, 3.14, 12.15], [-2.03, 4.91, 12.25], [-2.03, 2.19, 13.65], [2.59, 5.86, 13.75], [0.0, 7.71, 13.76], [0.73, 5.8, 13.85], [-1.86, 5.08, 15.26], [-2.59, 3.17, 15.35], [-0.0, 5.02, 15.36], [0.56, 8.69, 15.46], [0.56, 5.97, 16.86], [-0.0, 2.3, 16.96], [2.6, 5.89, 16.97], [-1.86, 2.36, 17.06], [0.73, 8.52, 18.47], [0.0, 10.43, 18.56], [-2.59, 3.14, 18.57], [-2.03, 4.91, 18.67], [-2.03, 2.19, 20.07], [2.6, 5.85, 20.18], [0.01, 7.69, 20.15], [0.73, 5.79, 20.27], [-1.86, 5.08, 21.69], [-2.58, 3.16, 21.77], [0.01, 5.01, 21.78], [0.56, 8.68, 21.81], [0.57, 5.98, 23.29], [-0.01, 2.28, 23.44], [2.62, 5.89, 23.53], [-1.88, 2.35, 23.54], [0.66, 8.66, 24.75], [-0.23, 10.36, 24.76], [-2.72, 3.37, 24.85], [-2.05, 5.01, 25.14], [-5.04, 10.45, 48.7], [1.17, 5.99, 48.83], [-0.74, 9.29, 48.08], [3.01, 5.13, 48.64], [-4.27, 8.53, 48.53], [-6.56, 10.7, 47.34], [0.99, 7.34, 47.23], [2.87, 3.66, 47.23], [-2.97, 8.54, 46.91], [0.57, 0.63, 46.09], [-5.29, 5.71, 46.19], [-3.01, 11.26, 45.97], [0.31, 3.51, 46.18], [-2.56, 6.04, 45.69], [-5.22, 14.16, 45.76], [3.03, 6.1, 45.63], [-5.46, 8.52, 45.63], [-5.72, 11.36, 45.57], [0.17, 6.39, 45.59], [-7.96, 8.37, 44.49], [-2.23, 3.43, 44.73], [-8.91, 12.33, 44.44], [-0.76, 10.07, 44.53], [-3.77, 8.8, 43.23], [2.53, 4.56, 43.22], [-2.95, 12.23, 43.18], [-0.8, 3.65, 43.26], [0.76, 7.96, 43.16], [-7.07, 10.7, 43.11], [-5.97, 14.58, 42.96], [-2.97, 6.89, 42.99], [0.01, 1.77, 42.96], [-1.05, 11.42, 42.99], [-5.16, 9.12, 41.73], [2.26, 5.97, 41.72], [-6.2, 12.99, 41.66], [-1.44, 7.04, 41.62], [-8.51, 10.04, 40.71], [-3.85, 4.08, 40.72], [-1.48, 9.73, 40.66], [1.61, 2.14, 40.62], [-1.16, 4.52, 40.39], [-3.75, 12.67, 40.39], [4.35, 4.74, 40.12], [-3.93, 6.9, 40.16], [-4.17, 9.86, 40.07], [1.53, 4.97, 40.06], [-6.49, 6.91, 39.12], [-0.86, 2.0, 39.16], [-7.53, 10.78, 39.06], [0.63, 8.51, 39.07], [-2.34, 7.28, 37.8], [-6.4, 13.95, 37.79], [-1.53, 10.78, 37.81], [0.67, 2.17, 37.81], [2.15, 6.49, 37.68], [-5.63, 9.2, 37.68], [-4.55, 13.06, 37.55], [-1.56, 5.37, 37.55], [-8.92, 11.13, 37.57], [0.33, 9.92, 37.57], [-3.73, 7.63, 36.3], [3.68, 4.48, 36.29], [-4.78, 11.5, 36.24], [-0.02, 5.55, 36.2], [-7.08, 8.55, 35.29], [-2.43, 2.58, 35.3], [-0.06, 8.24, 35.24], [-7.33, 11.52, 35.2], [0.27, 3.02, 34.97], [-2.33, 11.18, 34.97], [-4.59, 14.12, 34.7], [-2.51, 5.41, 34.74], [-2.75, 8.37, 34.65], [2.96, 3.48, 34.64], [-5.06, 5.42, 33.7], [-9.81, 11.38, 33.74], [-6.1, 9.29, 33.64], [2.05, 7.02, 33.64], [-0.94, 5.86, 32.32], [-5.02, 12.36, 32.39], [-0.1, 9.3, 32.36], [-8.28, 11.51, 32.36], [3.54, 4.87, 32.35], [-4.21, 7.69, 32.24], [-3.13, 11.55, 32.12], [-0.11, 3.97, 32.19], [-7.51, 9.6, 32.12], [1.75, 8.42, 32.14], [-2.34, 6.08, 30.79], [-5.39, 13.7, 30.84], [-3.34, 9.97, 30.8], [1.38, 4.07, 30.76], [-5.65, 7.08, 29.61], [-1.06, 1.17, 30.37], [1.34, 6.7, 29.88], [-5.86, 9.94, 29.64], [-8.8, 12.38, 29.66], [-0.89, 9.68, 29.51], [-3.32, 12.5, 29.34], [-1.06, 3.86, 29.35], [-1.37, 6.87, 29.14], [-6.09, 12.68, 29.19], [1.59, 9.08, 28.22], [-9.04, 10.92, 27.19], [-5.27, 7.84, 27.73], [3.83, 5.59, 28.6], [2.16, 7.61, 26.9], [-7.27, 11.47, 26.34], [-3.01, 6.06, 27.01], [-7.22, 7.61, 26.94], [-1.01, 1.63, 27.21]], "relaxed_positions_A": [[-2.02, 7.71, 7.17], [-2.68, 6.15, 7.62], [-5.33, 7.59, 7.48], [-4.43, 5.84, 7.46], [-1.85, 10.5, 8.83], [-2.6, 8.65, 8.87], [0.01, 10.46, 8.93], [-4.63, 8.69, 9.03], [-4.63, 5.97, 10.45], [-0.01, 7.75, 10.55], [-2.59, 5.9, 10.59], [-1.87, 7.81, 10.63], [-4.45, 8.52, 12.05], [-5.18, 10.43, 12.14], [-2.59, 8.58, 12.15], [-2.03, 10.35, 12.25], [-2.03, 7.63, 13.65], [-2.59, 5.86, 13.75], [-5.18, 7.71, 13.76], [-4.45, 5.8, 13.85], [-1.86, 10.52, 15.26], [-2.59, 8.61, 15.35], [-0.0, 10.46, 15.36], [-4.62, 8.69, 15.46], [-4.62, 5.97, 16.86], [-0.0, 7.74, 16.96], [-2.59, 5.89, 16.97], [-1.86, 7.8, 17.06], [-4.45, 8.52, 18.47], [-5.18, 10.43, 18.56], [-2.59, 8.58, 18.57], [-2.03, 10.35, 18.67], [-2.03, 7.63, 20.07], [-2.58, 5.85, 20.18], [-5.18, 7.71, 20.16], [-4.44, 5.81, 20.25], [-1.86, 10.53, 21.68], [-2.6, 8.63, 21.71], [0.0, 10.45, 21.74], [-4.62, 8.71, 21.85], [-4.62, 5.98, 23.24], [0.01, 7.74, 23.34], [-2.6, 5.88, 23.42], [-1.86, 7.75, 23.42], [-4.41, 8.51, 24.85], [-5.15, 10.32, 24.74], [-2.66, 8.84, 24.64], [-2.1, 10.43, 25.11], [-7.2, 7.71, 7.17], [-2.68, 11.59, 7.62], [-5.33, 13.03, 7.48], [-4.43, 11.28, 7.46], [-7.03, 10.5, 8.83], [-7.78, 8.65, 8.87], [-5.17, 10.46, 8.93], [-4.63, 14.13, 9.03], [-4.63, 11.41, 10.45], [-5.19, 7.75, 10.55], [-2.59, 11.34, 10.59], [-7.05, 7.81, 10.63], [-4.45, 13.96, 12.05], [-5.18, 15.86, 12.14], [-7.77, 8.58, 12.15], [-7.21, 10.35, 12.25], [-7.21, 7.63, 13.65], [-2.59, 11.3, 13.75], [-5.18, 13.15, 13.76], [-4.45, 11.24, 13.85], [-7.04, 10.52, 15.26], [-7.77, 8.61, 15.35], [-5.18, 10.46, 15.36], [-4.62, 14.13, 15.46], [-4.62, 11.41, 16.86], [-5.18, 7.74, 16.96], [-2.59, 11.33, 16.97], [-7.04, 7.8, 17.06], [-4.45, 13.96, 18.47], [-5.18, 15.86, 18.56], [-7.77, 8.58, 18.57], [-7.21, 10.35, 18.67], [-7.21, 7.63, 20.07], [-2.59, 11.3, 20.16], [-5.18, 13.17, 20.18], [-4.45, 11.26, 20.24], [-7.04, 10.52, 21.67], [-7.78, 8.63, 21.77], [-5.18, 10.48, 21.74], [-4.62, 14.14, 21.87], [-4.59, 11.44, 23.24], [-5.17, 7.74, 23.35], [-2.58, 11.42, 23.39], [-7.01, 7.86, 23.5], [-4.39, 13.97, 24.9], [-5.22, 15.78, 25.16], [-7.77, 8.65, 24.99], [-7.1, 10.42, 25.0], [-7.2, 13.15, 7.17], [-7.87, 11.59, 7.62], [-0.15, 2.15, 7.48], [-9.61, 11.28, 7.46], [3.33, 5.06, 8.83], [2.58, 3.21, 8.87], [-5.17, 15.9, 8.93], [0.55, 3.25, 9.03], [-9.81, 11.41, 10.45], [-5.19, 13.19, 10.55], [-7.77, 11.34, 10.59], [-7.05, 13.25, 10.63], [0.73, 3.08, 12.05], [0.0, 4.99, 12.14], [2.59, 3.14, 12.15], [3.15, 4.91, 12.25], [-7.21, 13.07, 13.65], [-7.77, 11.3, 13.75], [0.0, 2.27, 13.76], [-9.63, 11.24, 13.85], [3.32, 5.08, 15.26], [2.6, 3.17, 15.35], [-5.18, 15.9, 15.36], [0.56, 3.25, 15.46], [-9.8, 11.41, 16.86], [-5.18, 13.18, 16.96], [-7.77, 11.33, 16.97], [-7.04, 13.24, 17.06], [0.73, 3.08, 18.47], [0.0, 4.99, 18.56], [2.59, 3.14, 18.57], [3.15, 4.91, 18.67], [-7.21, 13.07, 20.07], [-7.78, 11.3, 20.16], [0.0, 2.27, 20.19], [-9.64, 11.24, 20.29], [3.31, 5.09, 21.71], [2.59, 3.18, 21.77], [-5.19, 15.91, 21.82], [0.54, 3.23, 21.9], [-9.81, 11.39, 23.35], [-5.15, 13.22, 23.42], [-7.81, 11.38, 23.33], [-7.01, 13.21, 23.47], [0.74, 3.13, 24.89], [-0.15, 4.88, 24.83], [2.53, 3.3, 24.82], [3.19, 4.89, 25.19], [-2.02, 2.27, 7.17], [2.5, 6.15, 7.62], [-0.15, 7.59, 7.48], [0.75, 5.84, 7.46], [-1.85, 5.06, 8.83], [-2.6, 3.21, 8.87], [0.01, 5.02, 8.93], [0.55, 8.69, 9.03], [0.55, 5.97, 10.45], [-0.01, 2.31, 10.55], [2.59, 5.9, 10.59], [-1.87, 2.37, 10.63], [0.73, 8.52, 12.05], [0.0, 10.43, 12.14], [-2.59, 3.14, 12.15], [-2.03, 4.91, 12.25], [-2.03, 2.19, 13.65], [2.59, 5.86, 13.75], [0.0, 7.71, 13.76], [0.73, 5.8, 13.85], [-1.86, 5.08, 15.26], [-2.59, 3.17, 15.35], [-0.0, 5.02, 15.36], [0.56, 8.69, 15.46], [0.56, 5.97, 16.86], [-0.0, 2.3, 16.96], [2.6, 5.89, 16.97], [-1.86, 2.36, 17.06], [0.73, 8.52, 18.47], [0.0, 10.43, 18.56], [-2.59, 3.14, 18.57], [-2.03, 4.91, 18.67], [-2.03, 2.19, 20.07], [2.6, 5.85, 20.19], [0.01, 7.68, 20.15], [0.74, 5.79, 20.27], [-1.86, 5.07, 21.69], [-2.58, 3.15, 21.78], [0.01, 5.01, 21.78], [0.56, 8.68, 21.81], [0.57, 5.98, 23.29], [-0.01, 2.28, 23.45], [2.61, 5.87, 23.53], [-1.88, 2.34, 23.55], [0.66, 8.66, 24.76], [-0.22, 10.37, 24.76], [-2.72, 3.36, 24.86], [-2.05, 5.01, 25.14], [-5.07, 10.44, 48.71], [1.14, 5.98, 48.83], [-0.78, 9.28, 48.08], [2.98, 5.12, 48.65], [-4.3, 8.53, 48.54], [-6.59, 10.69, 47.35], [0.96, 7.33, 47.24], [2.84, 3.65, 47.24], [-3.0, 8.53, 46.92], [0.54, 0.62, 46.1], [-5.32, 5.7, 46.2], [-3.04, 11.25, 45.97], [0.28, 3.5, 46.19], [-2.59, 6.03, 45.69], [-5.25, 14.15, 45.76], [3.0, 6.1, 45.64], [-5.49, 8.51, 45.64], [-5.75, 11.36, 45.58], [0.14, 6.39, 45.6], [-7.99, 8.36, 44.5], [-2.27, 3.42, 44.73], [-8.94, 12.32, 44.45], [-0.79, 10.07, 44.54], [-3.8, 8.79, 43.24], [2.5, 4.56, 43.22], [-2.98, 12.22, 43.18], [-0.83, 3.64, 43.27], [0.73, 7.96, 43.17], [-7.1, 10.7, 43.12], [-6.0, 14.57, 42.96], [-3.0, 6.89, 42.99], [-0.02, 1.76, 42.97], [-1.08, 11.42, 43.0], [-5.19, 9.11, 41.73], [2.23, 5.97, 41.72], [-6.23, 12.98, 41.67], [-1.47, 7.03, 41.63], [-8.54, 10.03, 40.72], [-3.88, 4.07, 40.73], [-1.52, 9.72, 40.67], [1.58, 2.13, 40.63], [-1.19, 4.51, 40.4], [-3.78, 12.66, 40.4], [4.32, 4.73, 40.13], [-3.96, 6.89, 40.17], [-4.2, 9.86, 40.08], [1.5, 4.96, 40.07], [-6.52, 6.9, 39.13], [-0.9, 1.99, 39.17], [-7.56, 10.77, 39.07], [0.6, 8.5, 39.07], [-2.37, 7.28, 37.8], [-6.43, 13.94, 37.8], [-1.56, 10.78, 37.82], [0.64, 2.16, 37.82], [2.12, 6.48, 37.69], [-5.66, 9.2, 37.69], [-4.58, 13.05, 37.56], [-1.59, 5.36, 37.56], [-8.95, 11.12, 37.58], [0.3, 9.91, 37.58], [-3.76, 7.62, 36.31], [3.65, 4.47, 36.3], [-4.81, 11.49, 36.25], [-0.05, 5.54, 36.2], [-7.11, 8.54, 35.3], [-2.46, 2.57, 35.31], [-0.09, 8.23, 35.25], [-7.36, 11.51, 35.21], [0.24, 3.02, 34.98], [-2.36, 11.17, 34.97], [-4.62, 14.12, 34.7], [-2.54, 5.4, 34.75], [-2.78, 8.36, 34.66], [2.93, 3.47, 34.65], [-5.09, 5.41, 33.7], [-9.84, 11.38, 33.75], [-6.14, 9.28, 33.64], [2.02, 7.01, 33.65], [-0.97, 5.84, 32.33], [-5.03, 12.39, 32.37], [-0.13, 9.27, 32.39], [-8.3, 11.51, 32.38], [3.53, 4.87, 32.35], [-4.24, 7.68, 32.22], [-3.16, 11.56, 32.1], [-0.14, 3.96, 32.17], [-7.53, 9.6, 32.13], [1.73, 8.41, 32.14], [-2.36, 6.05, 30.79], [-5.36, 13.71, 30.8], [-3.39, 9.95, 30.81], [1.37, 4.08, 30.77], [-5.67, 7.08, 29.62], [-1.05, 1.21, 30.41], [1.37, 6.72, 29.84], [-5.93, 9.91, 29.54], [-8.8, 12.39, 29.63], [-0.91, 9.69, 29.5], [-3.33, 12.44, 29.27], [-1.04, 3.86, 29.29], [-1.36, 6.89, 29.17], [-6.09, 12.67, 29.17], [1.58, 9.13, 28.24], [-9.06, 10.92, 27.22], [-5.25, 7.79, 27.71], [3.83, 5.6, 28.65], [2.17, 7.63, 26.94], [-7.28, 11.46, 26.37], [-2.96, 6.1, 27.0], [-7.23, 7.62, 26.95], [-1.0, 1.63, 27.23]], "largest_force_eV_per_A": 0.079}, "notes_on_the_results": {"warnings": ["Na₂S₅'s bare levels, and so the dipole, are those of its partly filled plane, and may be far from a real surface's. So may the line-up, where the crystals hardly bond.", "The joined cell has rearranged, moving an atom of S in Na₂S₅ by 1.6 Å, and another search could end elsewhere.", "The crystals have begun to react or mix, and the values include that. These atoms have lost at least half of their shortest bonds to their own crystal, and are bonded to the other: 1 S of Na₂S₅ (from S to N) and 1 S of Na₂S₅ (from S to Ge)."]}, "run_times": ["structure search with the learned potential PET-MAD and D3 (304 atoms): 857 s on 16 vCPUs (AMD EPYC).", "r²SCAN+rVV10 potentials and edges of a bulk crystal in our DFT code, 2 runs (16 to 28 atoms): 10 to 12 s each on 16 vCPUs (AMD EPYC).", "HSE06 band edges of a bulk crystal in our DFT code (16 atoms): 16 s on 16 vCPUs (AMD EPYC).", "HSE06 band edges of a bulk crystal in our DFT code (28 atoms): 9 s on 60 vCPUs (AMD EPYC).", "r²SCAN+rVV10 relaxation of a slab in our DFT code, 5 runs (112 to 304 atoms): 90 to 821 s each on 16 vCPUs (AMD EPYC, Intel Xeon).", "r²SCAN+rVV10 single point of a slab in our DFT code, 2 runs (304 atoms): 433 to 679 s each on 60 vCPUs (Intel Xeon).", "r²SCAN+rVV10 single point of a slab in our DFT code, 3 runs (112 to 192 atoms): 104 to 201 s each on 16 vCPUs (Intel Xeon)."]}